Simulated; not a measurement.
{"material": "P2₁/m NbSe₃(001) on R3m GeTe(11-20)", "family": "metals on semiconductors and insulators", "design": {"substrate": "GeTe", "film": "NbSe3", "fit": 1}, "method": "One abrupt interface between two stoichiometric slabs in vacuum, at 0 K, with the film strained to the substrate. Indices are on the axes of each space group's standard setting. Each crystal was relaxed beforehand in r²SCAN+rVV10 in VASP. The learned potential PET-MAD ranked its faces and endings, and with D3 chose the arrangement, and but for magnetic metals and some other magnets set the film's thinning and inner displacements and each slab's far face, which DFT holds as they are. r²SCAN+rVV10 in our DFT code (PAW, 480 eV, dipole correction) relaxed up to 6 Å on each side of the interface, and the same atoms of each slab alone, for up to three pairs of endings. The values are those of the pair whose joined cell has the lowest energy in that DFT, once their unlike far faces are allowed for. The joined cells have the same atoms, and what one far face costs more than another is taken from single points of the same method, on slabs as wide as one repeat of the ending, which have those far faces, as the potential relaxed them, under the same top. Band edges are those of the unstrained bulk crystals in HSE06, plus any spin–orbit shift, lined up by the atoms' potentials in each slab's middle, and followed to the interface along any field there. The spin–orbit shifts of GeTe are HSE06's own, on that build. They're how far the whole zone's edges move, against the mean potential, when the coupling is turned on.", "check_against_measurements": {"summary": "The barriers were compared with published measurements on 249 pairs, whatever face was measured and with a pair's two barriers related by its measured gap, and were 0.45 eV off for electrons and 0.53 for holes (root mean square), with the largest misses on wide gaps. Their differences between two substrates under one metal beat predicting none, though for electrons only narrowly without the gaps of over 5 eV, but those between two metals on one substrate didn't: they were 0.44 eV off against 0.38, though 70% of those measured at 0.2 eV or more had the right sign. The works were compared with those of 62 pairs, mostly from liquid drops on ceramics or glass and then raised by 28% (the median by which the solid metals' calculated surface energies exceed their liquids' measured surface tensions), and were 0.76 J/m² too high on average, most of all on nitrides, SiC and diamond, and their differences were worse than predicting none (1.04 against 0.54 J/m²). The dipole is unchecked. Where two metals' barriers were calculated to differ by 0.65 eV or more, the measured difference was typically a third of that, so a ranking of metals is the calculation's, and may not hold in real contacts. The 25 electron barriers that were calculated at 0.6 eV or less, with 1.5 eV or more for holes, were 0.5 eV too low on average. About a fifth of the library was added after this comparison: most of its magnets, ordered alloys and semimetals, every crystal of over 24 atoms, and those with Pr, Nd or a noble gas. Eleven electron barriers with those metals, seven of them Cr's, were then 0.77 eV off, or 0.43 without Cr on BN, which was 2.2 eV too low. Three more were stopped unfinished.", "properties": {"electron barrier": {"bar": "missed, with an error in a change of substrate of 0.63 eV, against a bar of 0.40 and 1.31 for predicting no change", "least_change_taken_as_resolved": "0.65 eV"}, "hole barrier": {"bar": "missed, with an error in a change of substrate of 0.80 eV, against a bar of 0.40 and 1.71 for predicting no change", "least_change_taken_as_resolved": "0.8 eV"}}, "failed": {"a barrier's change between two metals on one substrate": "an error of 0.44 eV, against a bar of 0.40 and 0.38 for predicting no change", "work of separation": "an error in a change of 1.04 J/m², against a bar of 0.45 and 0.54 for predicting no change"}}, "known_limit": "Against measurements of liquid metals on crystals with a gap, this method's works of separation did worse than predicting no change. They are those of ideal, clean faces, and can be many times the measured ones, above all on diamond, SiC and nitrides. Our DFT code often warns that a k-mesh, which is shifted off Γ, lacks the crystal's symmetry. For 107 bulk crystals with that warning, the HSE06 gaps were within 0.1 eV of VASP's. Its effect on the slabs is untested.", "warnings": ["Nothing tests how far the two crystals would react in time, or whether this interface could be grown. Other faces, endings or oxygen contents can give very different values."], "caution": "Some of these results are doubtful; see the notes after them.", "substrate": {"formula": "GeTe", "space_group": "R3m", "lattice_lengths_A": [4.177, 4.177, 10.751], "face": "(11-20)", "cells_in_the_ending": 1, "outer_planes_before_relaxing": "GeTe, GeTe at 2.1 Å", "on_the_relaxed_bare_face": "each element's outermost atom lies at a depth of 0.0 Å for Te and 0.2 Å for Ge", "hse06_gap_eV": 0.6, "r2scan_rvv10_gap_without_spin_orbit_coupling_eV": 0.55, "spin_orbit_coupling_included": true, "bare_ionisation_energy_eV": 4.66, "bare_electron_affinity_eV": 4.06}, "film": {"formula": "NbSe3", "space_group": "P2_1/m", "lattice_lengths_A": [10.082, 3.496, 15.575], "face": "(001)", "cells_in_the_ending": 1, "outer_planes_before_relaxing": "Se, Se₂ at 0.5 Å, Nb at 1.0 Å, Nb at 2.3 Å", "on_the_relaxed_bare_face": "each element's outermost atom lies at a depth of 0.0 Å for Se and 1.4 Å for Nb", "note": "The lattice lengths are the unstrained crystal's, and the bare levels the strained film's.", "bare_work_function_eV": 5.36}, "fit": "3 cells of NbSe₃(001) on 4 of GeTe(11-20), with [010] along [4-40-1], in 103.7 Å² and 160 atoms; the film is strained by +0.9% and −2.8% in the plane and +1.0% along its normal", "values": {"electron_barrier_eV": 0.74, "hole_barrier_eV": -0.14, "work_of_separation_J_per_m2": 0.35, "shortest_distance_across_A": 2.69, "interface_dipole_eV": 0.56}, "standard_errors": {"electron_barrier_eV": 0.2, "hole_barrier_eV": 0.2, "interface_dipole_eV": 0.2}, "definitions": {"electron_barrier_eV": "The substrate's conduction edge less the Fermi level.", "hole_barrier_eV": "The Fermi level less the substrate's valence edge.", "work_of_separation_J_per_m2": "The energy to part the interface into two relaxed slabs, with the film still strained.", "shortest_distance_across_A": "The shortest distance between an atom of the substrate and one of the film.", "interface_dipole_eV": "How far joining raises the film's levels against the substrate's, from where a common vacuum level puts them.", "standard_errors": "Rough allowances for tied endings, a field in a slab, charge in r²SCAN's bands or a semimetal's gap on the k-mesh. They aren't statistical, and leave out the method's own error."}, "search": ["the learned potential PET-MAD, with D3's dispersion, relaxed 32 placings of 2 pairs of endings, and has a work of separation of 0.46 J/m² for this one", "GeTe ends, before relaxing and in one cell of its face, in GeTe, GeTe at 2.1 Å", "NbSe₃ ends, before relaxing and in one cell of its face, in Se, Se₂ at 0.5 Å, Nb at 1.0 Å, Nb at 2.3 Å"], "other_endings": ["in the same DFT with NbSe₃ ending in Se₃, Nb at 0.8 Å, Nb at 2.0 Å, Se₃ at 2.6 Å, which ranks 0.13 J/m² behind: electron barrier 0.68 eV, hole barrier −0.07 eV, dipole −0.06 eV and work of separation 0.44 J/m², with a bare work function of 4.68 eV for NbSe₃ and Se–Ge nearest across (its joined cell's furthest atom, of Se, moved 1.40 Å; less sure, for charge in r²SCAN's own bands, a negative barrier, a rearranged joined cell and a rearranged bare slab)"], "bonding": "shortest distance across 2.69 Å (Se–Ge, the film's atom first); contacts within 1.17 times their covalent radii and 0.7 Å of both atoms' shortest: Se–Ge 1.0 per nm² at 2.69 Å", "structure": {"cell_A": [[-8.358, 6.002, 0.0], [-8.92, -6.002, 0.0], [0.0, 0.0, 50.4]], "symbols": "Ge Te Ge Te Ge Te Ge Te Ge Te Ge Te Ge Te Ge Te Ge Te Ge Te Ge Te Ge Te Ge Te Ge Te Ge Te Ge Te Ge Te Ge Te Ge Te Ge Te Ge Te Ge Te Ge Te Ge Te Ge Te Ge Te Ge Te Ge Te Ge Te Ge Te Ge Te Ge Te Ge Te Ge Te Ge Te Ge Te Ge Te Ge Te Ge Te Ge Te Ge Te Ge Te Ge Te Ge Te Se Se Se Nb Nb Se Se Se Se Se Se Nb Nb Se Se Se Se Se Se Nb Nb Se Se Se Se Se Se Nb Nb Se Se Se Se Se Se Nb Nb Se Se Se Se Se Se Nb Nb Se Se Se Se Se Se Nb Nb Se Se Se Se Se Se Nb Nb Se Se Se Se Se Se Nb Nb Se Se Se", "substrate_atoms": 88, "positions_from_the_learned_potential_A": [[-0.3, 0.07, 7.16], [-8.85, 2.76, 6.89], [-10.88, 2.94, 8.78], [-2.52, -0.22, 8.97], [-9.01, -5.92, 11.24], [-8.82, 2.79, 11.16], [-10.68, 2.99, 13.23], [-2.47, -0.21, 13.23], [-8.38, 5.99, 15.31], [-8.81, 2.79, 15.31], [-10.68, 2.99, 17.4], [-2.47, -0.21, 17.4], [-8.38, 5.99, 19.49], [-8.81, 2.79, 19.49], [-10.68, 2.99, 21.58], [-2.47, -0.21, 21.58], [-8.96, -5.92, 23.61], [-8.78, 2.81, 23.6], [-10.91, 2.96, 25.86], [-2.44, -0.2, 25.93], [-9.13, -5.83, 27.74], [-8.82, 2.9, 27.65], [-13.26, 0.07, 7.16], [-4.53, 2.76, 6.89], [-6.56, 2.94, 8.78], [-15.48, -0.22, 8.97], [-13.05, 0.08, 11.24], [-4.5, 2.79, 11.16], [-6.36, 2.99, 13.23], [-15.43, -0.21, 13.23], [-12.98, -0.01, 15.31], [-4.49, 2.79, 15.31], [-6.36, 2.99, 17.4], [-15.43, -0.21, 17.4], [-12.98, -0.01, 19.49], [-4.49, 2.79, 19.49], [-6.36, 2.99, 21.58], [-15.43, -0.21, 21.58], [-12.98, 0.06, 23.67], [-4.48, 2.82, 23.64], [-6.38, 2.99, 25.91], [-15.42, -0.16, 25.88], [-13.16, 0.16, 27.73], [-4.44, 2.83, 27.87], [-8.94, 0.07, 7.16], [-9.13, -3.24, 6.89], [-11.16, -3.07, 8.78], [-11.16, -0.22, 8.97], [-8.73, 0.08, 11.24], [-9.1, -3.21, 11.16], [-10.96, -3.01, 13.23], [-11.11, -0.21, 13.23], [-8.66, -0.01, 15.31], [-9.09, -3.21, 15.31], [-10.96, -3.01, 17.4], [-11.11, -0.21, 17.4], [-8.66, -0.01, 19.49], [-9.09, -3.21, 19.49], [-10.96, -3.01, 21.58], [-11.11, -0.21, 21.58], [-8.7, 0.07, 23.67], [-9.07, -3.19, 23.6], [-11.15, -2.99, 26.0], [-11.16, -0.16, 25.83], [-8.54, 0.23, 28.07], [-9.08, -3.13, 27.8], [-4.62, 0.07, 7.16], [-13.17, 2.76, 6.89], [-6.84, -3.07, 8.78], [-6.84, -0.22, 8.97], [-4.41, 0.08, 11.24], [-4.78, -3.21, 11.16], [-6.64, -3.01, 13.23], [-6.79, -0.21, 13.23], [-4.34, -0.01, 15.31], [-13.13, 2.79, 15.31], [-6.64, -3.01, 17.4], [-6.79, -0.21, 17.4], [-4.34, -0.01, 19.49], [-4.77, -3.21, 19.49], [-6.64, -3.01, 21.58], [-6.79, -0.21, 21.58], [-4.38, 0.06, 23.66], [-4.76, -3.19, 23.61], [-6.82, -2.97, 25.88], [-6.84, -0.14, 25.82], [-4.5, 0.05, 27.86], [-4.74, -3.13, 27.69], [-14.99, -1.17, 43.51], [-9.2, 3.47, 43.21], [-10.16, -0.37, 43.26], [-12.61, -0.82, 42.45], [-7.2, 3.31, 41.48], [-9.75, 2.72, 41.07], [-10.55, -0.88, 40.82], [-16.49, -0.28, 40.56], [-7.31, 3.15, 38.75], [-11.31, -1.91, 38.32], [-11.0, 1.4, 38.14], [-16.62, -0.45, 37.69], [-10.13, -0.36, 36.36], [-6.81, 3.83, 35.92], [-10.36, 2.25, 35.92], [-12.61, -0.85, 35.6], [-10.12, -0.34, 33.64], [-15.13, -1.42, 33.26], [-9.76, 3.05, 33.38], [-12.6, -0.8, 32.82], [-8.93, 1.22, 31.71], [-11.69, -2.55, 31.07], [-11.43, 0.79, 30.87], [-9.44, 3.45, 30.51], [-12.2, -3.17, 43.51], [-6.41, 1.46, 43.21], [-7.38, -2.37, 43.26], [-9.83, -2.82, 42.45], [-4.41, 1.31, 41.48], [-6.97, 0.72, 41.07], [-7.76, -2.88, 40.82], [-13.71, -2.28, 40.56], [-4.53, 1.15, 38.75], [-8.52, -3.91, 38.32], [-8.22, -0.61, 38.14], [-13.83, -2.45, 37.69], [-7.35, -2.36, 36.36], [-4.02, 1.83, 35.92], [-7.57, 0.25, 35.92], [-9.83, -2.85, 35.6], [-7.33, -2.33, 33.64], [-12.35, -3.41, 33.26], [-6.93, 1.09, 33.3], [-9.79, -2.85, 32.85], [-6.15, -0.73, 31.67], [-8.95, -4.61, 31.08], [-8.65, -1.28, 30.95], [-6.93, 1.13, 29.97], [-9.42, -5.17, 43.51], [-3.63, -0.54, 43.21], [-12.95, 1.63, 43.26], [-15.4, 1.18, 42.45], [-1.63, -0.69, 41.48], [-4.18, -1.28, 41.07], [-13.33, 1.12, 40.82], [-10.92, -4.28, 40.56], [-1.74, -0.85, 38.75], [-14.09, 0.09, 38.32], [-5.43, -2.61, 38.14], [-11.04, -4.45, 37.69], [-12.92, 1.65, 36.36], [-1.24, -0.17, 35.92], [-4.79, -1.76, 35.92], [-15.4, 1.15, 35.6], [-12.89, 1.68, 33.63], [-9.56, -5.44, 33.29], [-4.2, -0.95, 33.4], [-15.37, 1.18, 32.84], [-11.73, 3.31, 31.7], [-14.52, -0.58, 31.05], [-5.85, -3.21, 30.92], [-3.85, -0.42, 30.42]], "relaxed_positions_A": [[-0.3, 0.07, 7.16], [-8.85, 2.76, 6.89], [-10.88, 2.94, 8.78], [-2.52, -0.22, 8.97], [-9.01, -5.92, 11.24], [-8.82, 2.79, 11.16], [-10.68, 2.99, 13.23], [-2.47, -0.21, 13.23], [-8.38, 5.99, 15.31], [-8.81, 2.79, 15.31], [-10.68, 2.99, 17.4], [-2.47, -0.21, 17.4], [-8.38, 5.99, 19.49], [-8.81, 2.79, 19.49], [-10.68, 2.99, 21.58], [-2.47, -0.21, 21.58], [-8.99, -5.91, 23.56], [-8.8, 2.8, 23.59], [-10.9, 2.97, 25.82], [-2.46, -0.17, 25.85], [-9.15, -5.81, 27.64], [-8.75, 2.92, 27.54], [-13.26, 0.07, 7.16], [-4.53, 2.76, 6.89], [-6.56, 2.94, 8.78], [-15.48, -0.22, 8.97], [-13.05, 0.08, 11.24], [-4.5, 2.79, 11.16], [-6.36, 2.99, 13.23], [-15.43, -0.21, 13.23], [-12.98, -0.01, 15.31], [-4.49, 2.79, 15.31], [-6.36, 2.99, 17.4], [-15.43, -0.21, 17.4], [-12.98, -0.01, 19.49], [-4.49, 2.79, 19.49], [-6.36, 2.99, 21.58], [-15.43, -0.21, 21.58], [-13.0, 0.07, 23.63], [-4.44, 2.81, 23.6], [-6.37, 3.01, 25.85], [-15.43, -0.13, 25.8], [-13.2, 0.16, 27.64], [-4.48, 2.82, 27.82], [-8.94, 0.07, 7.16], [-9.13, -3.24, 6.89], [-11.16, -3.07, 8.78], [-11.16, -0.22, 8.97], [-8.73, 0.08, 11.24], [-9.1, -3.21, 11.16], [-10.96, -3.01, 13.23], [-11.11, -0.21, 13.23], [-8.66, -0.01, 15.31], [-9.09, -3.21, 15.31], [-10.96, -3.01, 17.4], [-11.11, -0.21, 17.4], [-8.66, -0.01, 19.49], [-9.09, -3.21, 19.49], [-10.96, -3.01, 21.58], [-11.11, -0.21, 21.58], [-8.72, 0.08, 23.6], [-9.1, -3.2, 23.63], [-11.18, -3.0, 25.95], [-11.19, -0.16, 25.81], [-8.58, 0.27, 28.01], [-9.12, -3.13, 27.76], [-4.62, 0.07, 7.16], [-13.17, 2.76, 6.89], [-6.84, -3.07, 8.78], [-6.84, -0.22, 8.97], [-4.41, 0.08, 11.24], [-4.78, -3.21, 11.16], [-6.64, -3.01, 13.23], [-6.79, -0.21, 13.23], [-4.34, -0.01, 15.31], [-13.13, 2.79, 15.31], [-6.64, -3.01, 17.4], [-6.79, -0.21, 17.4], [-4.34, -0.01, 19.49], [-4.77, -3.21, 19.49], [-6.64, -3.01, 21.58], [-6.79, -0.21, 21.58], [-4.37, 0.07, 23.59], [-4.78, -3.19, 23.61], [-6.78, -2.96, 25.88], [-6.84, -0.12, 25.84], [-4.57, 0.08, 27.69], [-4.72, -3.15, 27.71], [-15.07, -1.2, 43.52], [-9.28, 3.43, 43.22], [-10.25, -0.4, 43.27], [-12.7, -0.85, 42.46], [-7.28, 3.28, 41.49], [-9.84, 2.68, 41.08], [-10.63, -0.91, 40.83], [-16.58, -0.32, 40.57], [-7.4, 3.12, 38.76], [-11.39, -1.95, 38.33], [-11.09, 1.36, 38.15], [-16.7, -0.49, 37.7], [-10.22, -0.39, 36.38], [-6.9, 3.79, 35.94], [-10.44, 2.21, 35.93], [-12.7, -0.89, 35.61], [-10.21, -0.37, 33.65], [-15.22, -1.46, 33.22], [-9.87, 2.99, 33.4], [-12.67, -0.84, 32.82], [-9.04, 1.21, 31.68], [-11.79, -2.59, 31.06], [-11.52, 0.73, 30.86], [-9.54, 3.4, 30.44], [-12.29, -3.2, 43.52], [-6.5, 1.43, 43.22], [-7.46, -2.4, 43.27], [-9.91, -2.85, 42.46], [-4.5, 1.28, 41.49], [-7.05, 0.68, 41.08], [-7.84, -2.91, 40.83], [-13.79, -2.32, 40.57], [-4.61, 1.12, 38.76], [-8.61, -3.95, 38.33], [-8.3, -0.64, 38.15], [-13.91, -2.49, 37.7], [-7.43, -2.39, 36.38], [-4.11, 1.79, 35.94], [-7.66, 0.21, 35.93], [-9.91, -2.89, 35.61], [-7.42, -2.37, 33.65], [-12.44, -3.45, 33.23], [-7.07, 1.02, 33.32], [-9.88, -2.87, 32.85], [-6.26, -0.79, 31.66], [-9.04, -4.62, 31.06], [-8.75, -1.31, 30.94], [-6.98, 1.13, 30.0], [-9.5, -5.2, 43.52], [-3.71, -0.57, 43.22], [-13.04, 1.6, 43.27], [-15.48, 1.15, 42.46], [-1.71, -0.72, 41.49], [-4.26, -1.32, 41.08], [-13.42, 1.09, 40.83], [-11.01, -4.32, 40.57], [-1.83, -0.88, 38.76], [-14.18, 0.05, 38.33], [-5.52, -2.64, 38.15], [-11.13, -4.49, 37.7], [-13.0, 1.61, 36.38], [-1.32, -0.21, 35.94], [-4.87, -1.79, 35.93], [-15.48, 1.11, 35.61], [-12.99, 1.64, 33.64], [-9.65, -5.47, 33.25], [-4.3, -1.0, 33.42], [-15.46, 1.15, 32.84], [-11.81, 3.25, 31.7], [-14.61, -0.61, 31.04], [-5.96, -3.26, 30.92], [-3.98, -0.53, 30.42]], "largest_force_eV_per_A": 0.026}, "notes_on_the_results": {"warnings": ["The Fermi level has reached r²SCAN's own valence band, whose carriers hold it back, so the barriers are less sure. The edges are read just behind the relaxed atoms.", "A negative barrier's size isn't reliable, since the edges were corrected after the charge had settled, and the k-mesh misses the band's extremum. It means that there is little or no barrier, and that the other is about the gap.", "The comparison with measurements ranked the pairs of endings by their works of separation less the learned potential's costs of cutting their faces, and wasn't repeated with this ranking.", "The comparison with measurements had no search of the whole zone, and took every spin–orbit shift from r²SCAN, so it doesn't test how the edges of GeTe are found here."]}, "run_times": ["structure search with the learned potential PET-MAD and D3 (160 atoms): 212 s on 16 vCPUs (Intel Xeon).", "r²SCAN+rVV10 potentials and edges of a bulk crystal in our DFT code (2 atoms): 11 s on 16 vCPUs (AMD EPYC).", "HSE06 band edges of a bulk crystal in our DFT code (2 atoms): 11 s on 16 vCPUs (AMD EPYC).", "r²SCAN+rVV10 relaxation of a slab in our DFT code, 5 runs (72 to 160 atoms): 82 to 1,077 s each on 16 vCPUs (AMD EPYC, Intel Xeon).", "r²SCAN+rVV10 single point of a slab in our DFT code, 2 runs (160 atoms): 389 to 583 s each on 60 vCPUs (Intel Xeon).", "r²SCAN+rVV10 single point of a slab in our DFT code, 3 runs (72 to 88 atoms): 143 to 295 s each on 16 vCPUs (AMD EPYC, Intel Xeon).", "r²SCAN+rVV10 single points of two or three slabs that differ in their far faces, for the ranking, in our DFT code (24 to 48 atoms): 329 s on 16 vCPUs (Intel Xeon).", "HSE06 band edges of GeTe, at listed points and over the zone, in our DFT code (2 atoms): 11 s on 16 vCPUs (AMD EPYC).", "HSE06 band edges of GeTe over the zone, without and with spin–orbit coupling, each started from r²SCAN, in our DFT code (2 atoms): 110 s on 16 vCPUs (Intel Xeon)."]}